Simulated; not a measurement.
{"formula": "FrGdPo2", "space_group": "R-3m", "property": "band gap", "method": {"name": "HSE06, without phonons or spin–orbit coupling", "program": "dft", "known_error": "We have no test against measurement on compounds of Po or At, and in our tests on 56 of Tl, Pb or Bi, HSE06 without spin–orbit coupling missed the measured gap by 0.5 eV on average, and was usually too wide."}, "notes": ["Whether the gap is direct is judged in the zone of the magnetic cell, which is twice as large as the crystal's primitive cell and folds its bands.", "HSE06 with spin–orbit coupling isn't set up here for magnets.", "Spin–orbit coupling, which is left out, may change this gap.", "The remaining notes are on the crystal's structure and ground state.", "Nearly all the compounds of Fr and Po from which the hull is built are copies of like elements' compounds, so a missing competing phase is likelier than usual.", "r²SCAN+rVV10 can choose the wrong magnetic order, or give one to a crystal that really has none."], "values": {"band_gap_eV": 1.65, "gap_type": "indirect", "least_direct_gap_eV": 1.75, "band_gap_with_spin_orbit_eV": null}, "structure": {"cell": {"a": 4.643, "c": 27.634}, "sites": [["Fr", "3a", 0, 0, 0], ["Gd", "3b", 0, 0, 0.5], ["Po", "6c", 0, 0, 0.2305]], "relaxed_in": "r²SCAN+rVV10", "starting_structure": "a guess, made by putting other elements into another crystal's structure, with its cell estimated from like compounds, by learned potentials and a fit to DFT's volumes"}, "ground_state": {"method": "r²SCAN+rVV10", "program": "dft", "energy_above_hull_meV_per_atom": 0, "band_gap_eV": 1.37, "band_gap_with_spin_orbit_eV": 0.68, "magnetic_order": "antiferromagnetic"}, "run_times": {"this_property": ["HSE06 single point with band energies (8 atoms, 25 k-points, bands at 5 k-points, spin-polarised): 61 s on 32 vCPUs (Intel Xeon).", "PBEsol+U single point (8 atoms, 10 k-points, spin-polarised): 13 s on 4 vCPUs (Intel Xeon).", "HSE06 single point (8 atoms, 25 k-points, spin-polarised): 32 s on 16 vCPUs (Intel Xeon).", "Together these used 42 vCPU-minutes."]}}